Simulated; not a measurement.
{"formula": "Eu2Cl5", "space_group": "C2/c", "property": "plasma frequency and Fermi velocity", "method": {"name": "r²SCAN+rVV10", "program": "The DFT code and BoltzTraP2 26.3.1", "known_error": "In our tests on 28 metals, its plasma frequencies missed the measured ones by 13% in the median and were mostly too high, most of all in the magnets Fe and FeSn, at 1.7 and 2.6 times the measured."}, "notes": ["BoltzTraP2 interpolated the bands from 512 irreducible k-points. The sums over the Fermi surface are at 300 K, without spin–orbit coupling. The plasma frequency is Drude's, unscreened. All electrons are taken to have one mean free path λ, which isn't calculated. Correlations that make electrons heavier are left out.", "These are the figures of the magnetic order that is given, and can change much with that order.", "The remaining notes are on the crystal's structure and ground state.", "r²SCAN can make the volume of a compound of divalent Eu 5% too small."], "caution": "Some of these results are doubtful; see the notes after them.", "values": {"plasma_frequency_eV": 0.2, "rms_fermi_velocity_1e5_m_per_s": 0.13, "resistivity_times_mean_free_path_1e-16_ohm_m2": 181, "lowest_plasma_frequency_eV": 0.17, "highest_plasma_frequency_eV": 0.23, "resistivity_times_mean_free_path_along_best_axis_1e-16_ohm_m2": 140, "resistivity_times_mean_free_path_along_worst_axis_1e-16_ohm_m2": 270, "spin_polarisation_of_current_percent": 100}, "structure": {"cell": {"a": 15.248, "b": 6.39, "c": 7.245, "beta": 98.02}, "sites": [["Eu", "8f", 0.1135, 0.2242, 0.0855], ["Cl", "4e", 0, 0.9251, 0.25], ["Cl", "8f", 0.0861, 0.3761, 0.4319], ["Cl", "8f", 0.2183, 0.0795, 0.8196]], "relaxed_in": "r²SCAN+rVV10", "starting_structure": "a guess, made by putting other elements into another crystal's structure, and relaxing or resizing it with learned potentials"}, "ground_state": {"method": "r²SCAN+rVV10", "program": "dft", "energy_above_hull_meV_per_atom": 0, "magnetic_order": "ferromagnetic", "kind_of_order_is_decided_in_this_method": false}, "notes_on_the_results": {"notes": ["The plasma frequency is 0.23 eV at 21° from the normal to the ab plane, 0.21 at 3° from [10−1] and 0.17 along b, with a root mean square of 0.20.", "The resistivity times λ is 140 × 10⁻¹⁶ Ω m² at 18° from the normal to the bc plane, 175 at 18° from c and 270 along b, with a harmonic mean of 181.", "The mean plasma frequency is 0.20 eV for the majority spin and 0.00 eV for the minority spin, which add in squares. In these sums the two spins have 2.16 and 0.00 states per eV and atom. With one relaxation time, the current's spin polarisation is 100%, in favour of the majority spin.", "A plasma frequency under 0.2 eV may be mostly the k-mesh's noise.", "r²SCAN+rVV10 puts europium's filled 4f states too high, so the real crystal may be a semiconductor, with no Fermi surface.", "The remaining notes are on the crystal's structure and ground state.", "The magnetic order is undecided, since the lowest states are too close to rank with confidence.", "r²SCAN puts europium's filled 4f states too high, which often closes a gap, and then makes its magnetic order unreliable. In that functional the crystal's electrons nearly fill whole bands, so the real one may well be a semiconductor.", "r²SCAN+rVV10 can choose the wrong magnetic order in a metal."]}, "run_times": {"this_property": ["r²SCAN+rVV10 single point with band energies, 6 runs (14 atoms, 288 k-points, spin-polarised): from 44 s (bands at 199 k-points) to 2.2 min (bands at 320 k-points) on 16 vCPUs, summing to 9.5 min.", "BoltzTraP2, band interpolation and Boltzmann transport, 3 runs (14 atoms, 11 bands): from 4 s (69 irreducible k-points) to 5 s (512 irreducible k-points) on 4 vCPUs (AMD EPYC), summing to 14 s.", "Together these used 2.5 vCPU-hours."]}}